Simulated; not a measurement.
{"material": "P-3m1 SnS₂(0001) on R-3m LaCuO₂(01-12)", "family": "junctions of semiconductors and insulators", "design": {"substrate": "LaCuO2", "film": "SnS2", "fit": 1}, "method": "One abrupt interface between two stoichiometric slabs in vacuum, at 0 K, with the film strained to the substrate. Indices are on the axes of each space group's standard setting. Each crystal was relaxed beforehand in r²SCAN+rVV10 in VASP. The learned potential PET-MAD ranked its faces and endings, and with D3 chose the arrangement, and but for magnetic metals and some other magnets set the film's thinning and inner displacements and each slab's far face, which DFT holds as they are. r²SCAN+rVV10 in our DFT code (PAW, 480 eV, dipole correction) relaxed up to 6 Å on each side of the interface, and the same atoms of each slab alone, for up to three pairs of endings. The values are those of the pair with the highest work of separation less the cost of its two cuts, which is the potential's less what the bare slabs gain in DFT. Band edges are those of the unstrained bulk crystals in HSE06, plus any spin–orbit shift from r²SCAN in VASP, lined up by the atoms' potentials in each slab's middle, and followed to the interface along any field there.", "check_against_measurements": {"summary": "The valence offsets were compared with published measurements on 103 pairs, whatever face was measured, and the conduction offsets on 40, many of them derived from measured gaps. They were 0.91 and 0.93 eV off (root mean square). Half of the valence offsets were within 0.38 eV, but 19 missed by over 1 eV, and the worst by 3.9 eV. Sorted afterwards, those with a face that is said to be made neutral by a partly filled plane, or with a warning of a field, did no better than predicting no change, and those with a gap of over 6 eV were about 1.2 eV off. The work and the dipole are unchecked. About a fifth of the library was added after this comparison: most of its magnets, ordered alloys and semimetals, every crystal of over 24 atoms, and those with Pr, Nd or a noble gas.", "properties": {"valence offset": {"bar": "missed, with a mean error in a change of 0.92 eV, against a bar of 0.35 and 1.76 for predicting no change", "least_change_taken_as_resolved": "0.95 eV"}, "conduction offset": {"bar": "missed, with a mean error in a change of 0.70 eV, against a bar of 0.35 and 1.42 for predicting no change", "least_change_taken_as_resolved": "0.95 eV"}}}, "known_limit": "Our DFT code often warns that a k-mesh, which is shifted off Γ, lacks the crystal's symmetry. For 107 bulk crystals with that warning, the HSE06 gaps were within 0.1 eV of VASP's. Its effect on the slabs is untested.", "warnings": ["Nothing tests how far the two crystals would react in time, or whether this interface could be grown. Other faces, endings or oxygen contents can give very different values."], "caution": "Some of these results are doubtful; see the notes after them.", "substrate": {"formula": "LaCuO2", "space_group": "R-3m", "lattice_lengths_A": [3.832, 3.832, 16.906], "face": "(01-12)", "cells_in_the_ending": 1, "outer_planes_before_relaxing": "O, LaCu at 0.7 Å, O at 1.3 Å", "on_the_relaxed_bare_face": "each element's outermost atom lies at a depth of 0.0 Å for O, 0.5 Å for La and 0.6 Å for Cu", "hse06_gap_eV": 3.82, "r2scan_rvv10_gap_without_spin_orbit_coupling_eV": 2.72, "spin_orbit_coupling_included": true, "bare_ionisation_energy_eV": 5.32, "bare_electron_affinity_eV": 1.51}, "film": {"formula": "SnS2", "space_group": "P-3m1", "lattice_lengths_A": [3.664, 3.664, 5.928], "face": "(0001)", "cells_in_the_ending": 1, "outer_planes_before_relaxing": "S, Sn at 1.5 Å, S at 2.9 Å", "on_the_relaxed_bare_face": "each element's outermost atom lies at a depth of 0.0 Å for S and 1.5 Å for Sn", "note": "The lattice lengths are the unstrained crystal's, and the bare levels the strained film's.", "hse06_gap_eV": 2.28, "r2scan_rvv10_gap_without_spin_orbit_coupling_eV": 1.69, "spin_orbit_coupling_included": true, "bare_ionisation_energy_eV": 7.29, "bare_electron_affinity_eV": 5.0}, "fit": "2 cells of SnS₂(0001) on 1 of LaCuO₂(01-12), with [11-20] along [2-1-10], in 23.2 Å² and 48 atoms; the film is strained by +4.6% and −4.6% in the plane and +0.3% along its normal", "values": {"valence_offset_eV": -0.73, "conduction_offset_eV": -2.27, "work_of_separation_J_per_m2": 0.5, "shortest_distance_across_A": 3.26, "interface_dipole_eV": 1.23, "alignment": "staggered (type II), with the lower conduction edge in SnS₂ and the higher valence edge in LaCuO₂"}, "standard_errors": {}, "definitions": {"valence_offset_eV": "The film's valence edge less the substrate's.", "conduction_offset_eV": "The film's conduction edge less the substrate's.", "work_of_separation_J_per_m2": "The energy to part the interface into two relaxed slabs, with the film still strained.", "shortest_distance_across_A": "The shortest distance between an atom of the substrate and one of the film.", "interface_dipole_eV": "How far joining raises the film's levels against the substrate's, from where a common vacuum level puts them."}, "search": ["the learned potential PET-MAD, with D3's dispersion, relaxed 32 placings, and has a work of separation of 0.72 J/m² for this one", "LaCuO₂ ends, before relaxing and in one cell of its face, in O, LaCu at 0.7 Å, O at 1.3 Å", "SnS₂ ends, before relaxing and in one cell of its face, in S, Sn at 1.5 Å, S at 2.9 Å"], "other_endings": [], "bonding": "shortest distance across 3.26 Å (S–O, the film's atom first); contacts within 1.17 times their covalent radii and 0.7 Å of both atoms' shortest: S–La 12.9 per nm² at 3.41–3.52 Å", "structure": {"cell_A": [[3.832, 0.0, 0.0], [0.0, 6.054, 0.0], [0.0, 0.0, 53.76]], "symbols": "O La Cu O O La Cu O O La Cu O O La Cu O O La Cu O O La Cu O S Sn S S Sn S S Sn S S Sn S S Sn S S Sn S S Sn S S Sn S", "substrate_atoms": 24, "positions_from_the_learned_potential_A": [[0.0, 4.65, 7.17], [1.92, 5.85, 7.65], [0.01, 2.96, 7.74], [0.01, 1.24, 8.25], [1.92, 5.86, 10.0], [0.0, 1.18, 10.65], [1.92, 4.19, 10.67], [1.92, 2.51, 11.32], [0.0, 1.06, 13.08], [1.92, 2.42, 13.74], [0.0, 5.44, 13.74], [3.83, 3.77, 14.4], [1.92, 2.28, 16.17], [0.0, 3.63, 16.83], [1.92, 0.6, 16.83], [1.92, 4.98, 17.49], [0.0, 3.47, 19.21], [1.91, 4.86, 19.93], [0.0, 1.82, 19.95], [3.83, 0.13, 20.58], [1.92, 4.63, 22.26], [3.83, 6.01, 23.03], [1.92, 2.89, 22.65], [1.91, 1.2, 23.15], [0.0, 1.94, 46.59], [1.92, 0.94, 45.13], [1.92, 2.97, 43.66], [3.83, 2.09, 40.66], [1.91, 1.08, 39.2], [1.92, 3.11, 37.73], [3.83, 2.09, 34.72], [1.91, 1.08, 33.25], [1.92, 3.11, 31.78], [3.83, 3.88, 28.73], [1.91, 2.9, 27.27], [1.92, 4.95, 25.81], [1.92, 4.96, 46.59], [0.0, 3.96, 45.13], [0.0, 5.99, 43.66], [1.91, 5.11, 40.66], [3.83, 4.11, 39.2], [0.0, 0.08, 37.73], [1.91, 5.11, 34.72], [3.83, 4.11, 33.25], [0.0, 0.08, 31.78], [1.92, 0.89, 28.79], [0.0, 5.96, 27.37], [3.83, 1.88, 25.82]], "relaxed_positions_A": [[0.0, 4.65, 7.17], [1.92, 5.85, 7.65], [0.01, 2.96, 7.74], [0.01, 1.24, 8.25], [1.92, 5.86, 10.0], [0.0, 1.18, 10.65], [1.92, 4.19, 10.67], [1.92, 2.51, 11.32], [0.0, 1.06, 13.08], [1.92, 2.42, 13.74], [0.0, 5.44, 13.74], [3.83, 3.77, 14.4], [1.92, 2.28, 16.17], [0.0, 3.63, 16.83], [1.92, 0.6, 16.83], [1.92, 4.98, 17.49], [-0.0, 3.49, 19.27], [1.92, 4.87, 19.91], [-0.0, 1.84, 19.99], [3.83, 0.16, 20.64], [1.92, 4.59, 22.29], [3.83, 5.98, 23.02], [1.92, 2.87, 22.73], [1.92, 1.19, 23.26], [0.0, 2.02, 46.62], [1.92, 1.02, 45.15], [1.92, 3.05, 43.68], [3.83, 2.17, 40.68], [1.91, 1.17, 39.22], [1.92, 3.19, 37.75], [3.83, 2.17, 34.74], [1.91, 1.17, 33.28], [1.92, 3.19, 31.81], [3.83, 3.89, 28.72], [1.92, 2.91, 27.24], [1.91, 4.98, 25.8], [1.92, 5.05, 46.62], [0.0, 4.05, 45.15], [0.0, 6.08, 43.68], [1.91, 5.2, 40.68], [3.83, 4.19, 39.22], [-0.0, 0.16, 37.75], [1.91, 5.2, 34.74], [3.83, 4.19, 33.28], [-0.0, 0.16, 31.81], [1.92, 0.89, 28.78], [-0.0, 5.97, 27.35], [3.83, 1.91, 25.8]], "largest_force_eV_per_A": 0.016}, "notes_on_the_results": {"warnings": ["The joined cell has next to no gap in r²SCAN, so the offsets depend on how the states there are filled.", "The joined cell has rearranged, moving an atom of S in SnS₂ by 1.8 Å, and another search could end elsewhere.", "Alone, the slab of SnS₂ has rearranged, moving an atom of S by 1.8 Å, much as in the joined cell. Its bare levels are that slab's, and the work is measured against it."]}, "run_times": ["structure search with the learned potential PET-MAD and D3 (48 atoms): 116 s on 16 vCPUs (Intel Xeon).", "r²SCAN+rVV10 potentials and edges of a bulk crystal in our DFT code, 2 runs (3 to 4 atoms): 4 to 9 s each on 16 vCPUs (AMD EPYC, Intel Xeon).", "HSE06 band edges of a bulk crystal in our DFT code, 2 runs (3 to 4 atoms): 7 s each on 16 vCPUs (AMD EPYC, Intel Xeon).", "r²SCAN+rVV10 relaxation of a slab in our DFT code, 3 runs (24 to 48 atoms): 35 to 268 s each on 16 vCPUs (Intel Xeon).", "r²SCAN+rVV10 single point of a slab in our DFT code, 3 runs (24 to 48 atoms): 20 to 98 s each on 16 vCPUs (Intel Xeon)."]}